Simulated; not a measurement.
{"formula": "La4Zr3O12", "space_group": "P1", "property": "effective masses", "method": {"name": "r²SCAN without spin–orbit coupling or phonons, as the bare bands' conductivity masses, averaged over each edge's carriers at 300 K", "program": "The DFT code and BoltzTraP2 26.3.1", "known_error": "We have no test on bands as narrow as its holes', whose masses depend strongly on the functional, and whose real carriers often hop as small polarons, while in our tests the electrons' masses of 12 semiconductors were 8% off HSE06's."}, "notes": ["A carrier's mass is the harmonic mean over directions.", "The distance to the next band is the least at one k-point, among the states within 0.1 eV of the edge.", "Coordinates of k are in the reciprocal axes of the conventional cell.", "The remaining notes are on the crystal's structure and ground state.", "The gap in r²SCAN is typically 20 to 30% too narrow, by our tests."], "caution": "Some of these results are doubtful; see the notes after them.", "values": {"electron_mass_mₑ": 2.1, "electron_masses_by_direction_mₑ": {"at 23° from c": 1.5, "at 30° from a": 1.8, "at 27° from the normal to the ac plane": 4.4}, "electron_density_of_states_mass_mₑ": 2.8, "effective_density_of_conduction_states_at_300_K_per_cm3": 1.2e+20, "conduction_bottom_at": "zone-boundary point k = (−0.5, 0.5, 0.5)", "distance_to_the_next_conduction_band_eV": 0.25, "hole_mass_mₑ": 8.4, "hole_masses_by_direction_mₑ": {"at 19° from c": 4.7, "at 19° from the normal to the bc plane": 11, "at 5° from b": 18}, "hole_density_of_states_mass_mₑ": 11, "effective_density_of_valence_states_at_300_K_per_cm3": 9.5e+20, "valence_top_at": "zone-boundary point k = (0.5, 0, 0)", "distance_to_the_next_valence_band_eV": 0.02}, "structure": {"cell": {"a": 6.622, "b": 6.635, "c": 6.638, "alpha": 98.03, "beta": 98.81, "gamma": 100.44}, "sites": [["La", "1a", 0, 0, 0], ["La", "1a", 0.0981, 0.2662, 0.5671], ["La", "1a", 0.4024, 0.788, 0.7201], ["La", "1a", 0.5629, 0.0938, 0.2636], ["Zr", "1a", 0.3245, 0.5352, 0.1561], ["Zr", "1a", 0.7177, 0.4068, 0.8758], ["Zr", "1a", 0.8445, 0.7008, 0.4631], ["O", "1a", 0.023, 0.3791, 0.9584], ["O", "1a", 0.1016, 0.9446, 0.6737], ["O", "1a", 0.1052, 0.5824, 0.4159], ["O", "1a", 0.275, 0.2513, 0.2676], ["O", "1a", 0.2855, 0.81, 0.0546], ["O", "1a", 0.3974, 0.4544, 0.8392], ["O", "1a", 0.5244, 0.7588, 0.4076], ["O", "1a", 0.6384, 0.0971, 0.9184], ["O", "1a", 0.663, 0.4872, 0.1846], ["O", "1a", 0.7522, 0.3183, 0.5696], ["O", "1a", 0.7701, 0.6994, 0.7692], ["O", "1a", 0.8801, 0.9529, 0.3097]], "relaxed_in": "r²SCAN", "starting_structure": "a guess, made by putting other elements into another crystal's structure, and relaxing or resizing it with learned potentials"}, "ground_state": {"method": "r²SCAN", "program": "dft", "energy_above_hull_meV_per_atom": 65, "magnetic_order": "none"}, "notes_on_the_results": {"notes": ["HSE06 puts the valence top near k = (−0.36, 0.22, 0.05), so the holes' masses may differ from these.", "The remaining notes are on the crystal's structure and ground state.", "Another structure of this formula, one built by analogy with a form of Y₄Zr₃O₁₂, in space group P-1, lies 24 meV per atom below the crystal."]}, "run_times": {"this_property": ["r²SCAN single point with band energies, 5 runs (19 atoms, 36 k-points): from 17 s (bands at 51 k-points) to 41 s (bands at 320 k-points) on 16 vCPUs (AMD EPYC), summing to 2.6 min.", "r²SCAN single point with band energies (19 atoms, 36 k-points, bands at 1 k-point): 20 s on 4 vCPUs (AMD EPYC).", "BoltzTraP2, band interpolation and Boltzmann transport (19 atoms, 10 bands, 442 irreducible k-points): 13 s on 4 vCPUs (Intel Xeon).", "Together these used 44 vCPU-minutes."]}}